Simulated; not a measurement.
{"formula": "Ti2V2Zn", "space_group": "I4/mmm", "property": "Bader charges", "method": {"name": "r²SCAN, with Bader's analysis of the density", "program": "our DFT code", "known_error": "In our tests on over 100 crystals, our DFT code's and VASP's mean charges of an element differed by 0.01 e in the median, and by about 0.3 e at most, in perchlorates, where our DFT code's match a calculation with all the electrons."}, "notes": ["A Bader charge is not an oxidation state: in a salt it's usually smaller, and in an alloy it also counts how the atoms share the space.", "Our own script averages the atoms' charges, and gives any maximum of the density on a bond between two like atoms of a non-metal or metalloid to those atoms.", "Electrons between the atoms, as in an electride, count as an atom's unless the density has a maximum there.", "The remaining notes are on the crystal's structure and ground state.", "r²SCAN can give a metal moments that are too large, or that the real one lacks, and can choose the wrong order."], "caution": "The crystal's structure or ground state is in some doubt; see the notes after the results.", "values": {"mean_charges_e": {"Ti": 0.93, "V": -0.35, "Zn": -1.14}, "mean_basin_volumes_Å3": {"Ti": 12.3, "V": 15.9, "Zn": 19.2}}, "structure": {"cell": {"a": 3.115, "c": 15.575}, "sites": [["Ti", "4e", 0, 0, 0.3959], ["V", "4e", 0, 0, 0.2054], ["Zn", "2a", 0, 0, 0]], "relaxed_in": "r²SCAN", "starting_structure": "a guess, made by putting other elements into another crystal's structure, and relaxing or resizing it with learned potentials"}, "ground_state": {"method": "r²SCAN", "program": "our DFT code", "energy_above_hull_meV_per_atom": 13, "magnetic_order": "antiferromagnetic"}, "notes_on_the_results": {"notes": ["The remaining notes are on the crystal's structure and ground state.", "In its magnetic order, a distortion strains the crystal by up to 1.2%, which is averaged out in the structure that is given."]}, "run_times": {"this_property": ["Our DFT code, r²SCAN single point with Bader charges (10 atoms, 576 k-points, spin-polarised): 40 s on 16 vCPUs (AMD EPYC)."]}}